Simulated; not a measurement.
{"material": "Fm-3m Pt(111) on P3₁21 AlAsO₄(0001)", "family": "metals on semiconductors and insulators", "design": {"substrate": "AlAsO4", "film": "Pt", "fit": 1}, "method": "One abrupt interface between two stoichiometric slabs in vacuum, at 0 K, with the film strained to the substrate. Indices are on the axes of each space group's standard setting. Each crystal was relaxed beforehand in r²SCAN+rVV10 in VASP. The learned potential PET-MAD ranked its faces and endings, and with D3 chose the arrangement, and but for magnetic metals and some other magnets set the film's thinning and inner displacements and each slab's far face, which DFT holds as they are. r²SCAN+rVV10 in our DFT code (PAW, 480 eV, dipole correction) relaxed up to 6 Å on each side of the interface, and the same atoms of each slab alone, for up to three pairs of endings. The values are those of the pair with the highest work of separation less the cost of its two cuts, which is the potential's less what the bare slabs gain in DFT. Band edges are those of the unstrained bulk crystals in HSE06, plus any spin–orbit shift from r²SCAN in VASP, lined up by the atoms' potentials in each slab's middle, and followed to the interface along any field there.", "check_against_measurements": {"summary": "The barriers were compared with published measurements on 249 pairs, whatever face was measured and with a pair's two barriers related by its measured gap, and were 0.45 eV off for electrons and 0.53 for holes (root mean square), with the largest misses on wide gaps. Their differences between two substrates under one metal beat predicting none, though for electrons only narrowly without the gaps of over 5 eV, but those between two metals on one substrate didn't: they were 0.44 eV off against 0.38, though 70% of those measured at 0.2 eV or more had the right sign. The works were compared with those of 62 pairs, mostly from liquid drops on ceramics or glass and then raised by 28% (the median by which the solid metals' calculated surface energies exceed their liquids' measured surface tensions), and were 0.76 J/m² too high on average, most of all on nitrides, SiC and diamond, and their differences were worse than predicting none (1.04 against 0.54 J/m²). The dipole is unchecked. Where two metals' barriers were calculated to differ by 0.65 eV or more, the measured difference was typically a third of that, so a ranking of metals is the calculation's, and may not hold in real contacts. The 25 electron barriers that were calculated at 0.6 eV or less, with 1.5 eV or more for holes, were 0.5 eV too low on average. About a fifth of the library was added after this comparison: most of its magnets, ordered alloys and semimetals, every crystal of over 24 atoms, and those with Pr, Nd or a noble gas. Eleven electron barriers with those metals, seven of them Cr's, were then 0.77 eV off, or 0.43 without Cr on BN, which was 2.2 eV too low. Three more were stopped unfinished.", "properties": {"electron barrier": {"bar": "missed, with an error in a change of substrate of 0.63 eV, against a bar of 0.40 and 1.31 for predicting no change", "least_change_taken_as_resolved": "0.65 eV"}, "hole barrier": {"bar": "missed, with an error in a change of substrate of 0.80 eV, against a bar of 0.40 and 1.71 for predicting no change", "least_change_taken_as_resolved": "0.8 eV"}}, "failed": {"a barrier's change between two metals on one substrate": "an error of 0.44 eV, against a bar of 0.40 and 0.38 for predicting no change", "work of separation": "an error in a change of 1.04 J/m², against a bar of 0.45 and 0.54 for predicting no change"}}, "known_limit": "Against measurements of liquid metals on crystals with a gap, this method's works of separation did worse than predicting no change. They are those of ideal, clean faces, and can be many times the measured ones, above all on diamond, SiC and nitrides.", "warnings": ["Nothing tests how far the two crystals would react in time, or whether this interface could be grown. Other faces, endings or oxygen contents can give very different values."], "caution": "Some of these results are doubtful; see the notes after them.", "substrate": {"formula": "AlAsO4", "space_group": "P3_121", "lattice_lengths_A": [4.959, 4.959, 11.207], "face": "(0001)", "cells_in_the_ending": 4, "outer_planes_before_relaxing": "Al₂, O₄ at 0.6 Å, O₄ at 1.4 Å, As₄ at 1.9 Å", "on_the_relaxed_bare_face": "each element's outermost atom lies at a depth of 0.0 Å for O, 0.7 Å for Al and 1.3 Å for As", "hse06_gap_eV": 6.23, "r2scan_rvv10_gap_without_spin_orbit_coupling_eV": 4.91, "spin_orbit_coupling_included": true, "bare_ionisation_energy_eV": 9.38, "bare_electron_affinity_eV": 3.15}, "film": {"formula": "Pt", "space_group": "Fm-3m", "lattice_lengths_A": [3.935, 3.935, 3.935], "face": "(111)", "cells_in_the_ending": 1, "outer_planes_before_relaxing": "Pt, Pt at 2.3 Å", "note": "The lattice lengths are the unstrained crystal's, and the bare levels the strained film's.", "bare_work_function_eV": 5.87}, "fit": "13 cells of Pt(111) on 4 of AlAsO₄(0001), with [13-4] along [11-20], in 85.2 Å² and 198 atoms; the film is strained by −1.2% and −1.2% in the plane and +1.8% along its normal", "values": {"electron_barrier_eV": 1.92, "hole_barrier_eV": 4.31, "work_of_separation_J_per_m2": 0.84, "shortest_distance_across_A": 2.08, "interface_dipole_eV": 0.8}, "standard_errors": {}, "definitions": {"electron_barrier_eV": "The substrate's conduction edge less the Fermi level.", "hole_barrier_eV": "The Fermi level less the substrate's valence edge.", "work_of_separation_J_per_m2": "The energy to part the interface into two relaxed slabs, with the film still strained.", "shortest_distance_across_A": "The shortest distance between an atom of the substrate and one of the film.", "interface_dipole_eV": "How far joining raises the film's levels against the substrate's, from where a common vacuum level puts them."}, "search": ["the learned potential PET-MAD, with D3's dispersion, relaxed 32 placings, and has a work of separation of 0.93 J/m² for this one", "AlAsO₄(0001) is made neutral by a partly filled outer plane, and ends, before relaxing and in 4 cells of its face, in Al₂, O₄ at 0.6 Å, O₄ at 1.4 Å, As₄ at 1.9 Å"], "other_endings": [], "bonding": "shortest distance across 2.08 Å (Pt–O, the film's atom first); contacts within 1.17 times their covalent radii and 0.7 Å of both atoms' shortest: Pt–O 4.7 per nm² at 2.08–2.26 Å, Pt–Al 4.7 per nm² at 2.42–2.86 Å", "structure": {"cell_A": [[9.917, 0.0, 0.0], [-4.959, 8.588, 0.0], [0.0, 0.0, 44.8]], "symbols": "Al Al O O O O O O O O As As As As O O O O O O O O Al Al Al Al O O O O O O O O As As As As O O O O O O O O Al Al Al Al O O O O O O O O As As As As O O O O O O O O Al Al Al Al O O O O O O O O As As As As O O O O O O O O Al Al Al Al O O O O O O O O As As As As O O O O O O O O Al Al Pt Pt Pt Pt Pt Pt Pt Pt Pt Pt Pt Pt Pt Pt Pt Pt Pt Pt Pt Pt Pt Pt Pt Pt Pt Pt Pt Pt Pt Pt Pt Pt Pt Pt Pt Pt Pt Pt Pt Pt Pt Pt Pt Pt Pt Pt Pt Pt Pt Pt Pt Pt Pt Pt Pt Pt Pt Pt Pt Pt Pt Pt Pt Pt Pt Pt Pt Pt Pt Pt Pt Pt Pt Pt Pt Pt Pt Pt", "substrate_atoms": 120, "positions_from_the_learned_potential_A": [[-2.66, 5.19, 7.5], [4.26, 1.01, 7.2], [3.49, 8.47, 6.72], [5.78, 4.18, 7.16], [-2.06, 8.52, 6.99], [1.29, 5.02, 7.0], [5.68, 0.03, 7.43], [3.87, 2.51, 8.08], [-3.51, 6.68, 8.21], [-1.45, 3.9, 7.12], [7.44, 0.26, 7.9], [4.73, 3.93, 8.49], [-2.83, 8.2, 8.52], [0.02, 4.57, 7.86], [7.31, 1.68, 8.76], [3.72, 5.2, 8.85], [1.16, 0.91, 8.9], [-1.17, 5.63, 8.69], [2.94, 7.86, 9.29], [5.76, 3.74, 9.77], [-1.62, 8.15, 9.66], [0.61, 3.69, 9.22], [3.78, 6.56, 10.06], [6.5, 2.18, 10.19], [-1.05, 6.54, 10.19], [1.28, 2.34, 10.07], [7.91, 2.77, 10.95], [5.45, 6.8, 10.71], [2.93, 2.51, 10.73], [0.55, 6.84, 10.73], [2.93, 5.98, 11.5], [5.39, 1.58, 11.46], [-2.03, 6.0, 11.54], [0.44, 1.69, 11.47], [-1.11, 1.93, 12.06], [-3.59, 6.22, 12.06], [3.84, 1.93, 12.06], [1.37, 6.22, 12.06], [8.2, 0.44, 12.55], [5.72, 4.74, 12.55], [3.24, 0.44, 12.55], [0.76, 4.74, 12.55], [1.24, 7.27, 13.37], [3.72, 2.98, 13.37], [-3.72, 7.27, 13.37], [-1.24, 2.98, 13.37], [2.24, 8.59, 13.92], [4.72, 4.29, 13.92], [-2.72, 8.59, 13.92], [-0.24, 4.29, 13.92], [6.2, 1.32, 14.48], [3.72, 5.61, 14.48], [1.24, 1.32, 14.48], [-1.24, 5.61, 14.48], [3.24, 8.15, 15.3], [5.72, 3.85, 15.3], [-1.72, 8.15, 15.3], [0.76, 3.85, 15.3], [3.84, 6.66, 15.79], [6.32, 2.37, 15.79], [-1.11, 6.66, 15.79], [1.37, 2.37, 15.79], [7.92, 2.58, 16.28], [5.44, 6.88, 16.28], [2.96, 2.58, 16.28], [0.48, 6.88, 16.28], [3.0, 6.02, 17.1], [5.48, 1.73, 17.1], [-1.96, 6.02, 17.1], [0.52, 1.73, 17.1], [-1.12, 1.94, 17.66], [-3.6, 6.23, 17.66], [3.84, 1.94, 17.66], [1.36, 6.23, 17.66], [8.16, 0.41, 18.21], [5.68, 4.71, 18.21], [3.2, 0.41, 18.21], [0.72, 4.71, 18.21], [1.24, 7.32, 19.03], [3.72, 3.02, 19.03], [-3.72, 7.32, 19.03], [-1.24, 3.02, 19.03], [2.3, 8.51, 19.54], [4.75, 4.24, 19.53], [2.21, 0.03, 19.51], [-0.26, 4.29, 19.49], [6.2, 1.11, 20.07], [3.72, 5.42, 20.11], [1.31, 1.3, 20.18], [-1.2, 5.61, 19.97], [3.36, 8.05, 20.77], [5.81, 3.77, 20.76], [-1.76, 8.21, 20.82], [0.64, 3.92, 20.86], [3.84, 6.52, 21.46], [6.37, 2.25, 21.36], [-0.82, 6.81, 21.17], [1.49, 2.52, 21.44], [8.1, 2.12, 21.74], [5.52, 6.27, 21.94], [3.08, 3.0, 21.99], [0.76, 7.13, 21.79], [2.98, 6.24, 22.96], [5.45, 1.93, 22.82], [-1.69, 6.26, 22.67], [0.6, 2.15, 23.05], [-1.17, 2.13, 23.28], [-3.32, 6.71, 23.11], [4.07, 2.73, 23.35], [1.37, 6.59, 23.28], [8.52, 0.79, 24.24], [-3.1, 5.76, 24.5], [3.15, 1.61, 24.26], [0.52, 5.17, 23.69], [1.05, 7.78, 24.42], [4.43, 4.08, 24.26], [-3.5, 8.33, 23.31], [-1.73, 3.56, 23.92], [1.45, 1.14, 24.38], [-1.21, 5.22, 24.21], [-2.26, 4.67, 38.08], [-1.87, 6.22, 35.75], [7.28, 3.13, 33.46], [-2.26, 4.73, 31.18], [-1.88, 6.4, 28.92], [-0.71, 5.51, 26.58], [5.75, 2.69, 38.08], [6.14, 4.24, 35.75], [5.37, 1.15, 33.46], [5.78, 2.72, 31.16], [6.13, 4.39, 28.83], [7.3, 3.53, 26.58], [4.99, 5.33, 38.08], [5.37, 6.88, 35.75], [4.61, 3.79, 33.46], [5.0, 5.36, 31.14], [5.39, 7.05, 28.82], [-3.45, 6.2, 26.56], [3.85, 0.71, 38.08], [4.23, 2.25, 35.75], [-1.49, 7.76, 33.46], [3.87, 0.74, 31.2], [4.26, 2.4, 28.91], [5.38, 1.56, 26.58], [3.08, 3.35, 38.08], [3.47, 4.9, 35.75], [2.7, 1.81, 33.46], [3.11, 3.39, 31.17], [3.51, 5.06, 28.8], [4.57, 4.2, 26.42], [2.32, 6.0, 38.08], [2.7, 7.54, 35.75], [1.94, 4.45, 33.46], [2.36, 6.03, 31.17], [2.71, 7.7, 28.81], [3.84, 6.85, 26.49], [-3.02, 7.32, 38.08], [2.32, 0.27, 35.75], [6.52, 5.78, 33.46], [-3.03, 7.36, 31.19], [2.33, 0.44, 28.94], [-1.49, 8.15, 26.62], [1.18, 1.37, 38.08], [1.56, 2.91, 35.75], [-4.16, 8.42, 33.46], [1.18, 1.42, 31.19], [1.59, 3.09, 28.88], [2.7, 2.24, 26.61], [0.41, 4.01, 38.08], [0.8, 5.56, 35.75], [0.03, 2.47, 33.46], [0.43, 4.05, 31.16], [0.83, 5.73, 28.9], [1.93, 4.88, 26.53], [-0.35, 6.66, 38.08], [0.03, 8.2, 35.75], [-0.73, 5.11, 33.46], [-0.33, 6.69, 31.18], [0.07, 8.35, 28.87], [1.19, 7.53, 26.47], [4.23, 7.98, 38.08], [-0.35, 0.93, 35.75], [3.85, 6.44, 33.46], [4.24, 8.01, 31.14], [-0.34, 1.12, 28.88], [0.81, 0.23, 26.53], [8.42, 2.03, 38.08], [-1.11, 3.58, 35.75], [8.04, 0.49, 33.46], [8.42, 2.08, 31.17], [-1.09, 3.77, 28.9], [0.07, 2.88, 26.52], [6.52, 0.05, 38.08], [6.9, 1.59, 35.75], [1.18, 7.1, 33.46], [6.55, 0.08, 31.14], [6.96, 1.74, 28.8], [8.07, 0.95, 26.42]], "relaxed_positions_A": [[-2.66, 5.19, 7.5], [4.26, 1.01, 7.2], [3.49, 8.47, 6.72], [5.78, 4.18, 7.16], [-2.06, 8.52, 6.99], [1.29, 5.02, 7.0], [5.68, 0.03, 7.43], [3.87, 2.51, 8.08], [-3.51, 6.68, 8.21], [-1.45, 3.9, 7.12], [7.44, 0.26, 7.9], [4.73, 3.93, 8.49], [-2.83, 8.2, 8.52], [0.02, 4.57, 7.86], [7.31, 1.68, 8.76], [3.72, 5.2, 8.85], [1.16, 0.91, 8.9], [-1.17, 5.63, 8.69], [2.94, 7.86, 9.29], [5.76, 3.74, 9.77], [-1.62, 8.15, 9.66], [0.61, 3.69, 9.22], [3.78, 6.56, 10.06], [6.5, 2.18, 10.19], [-1.05, 6.54, 10.19], [1.28, 2.34, 10.07], [7.91, 2.77, 10.95], [5.45, 6.8, 10.71], [2.93, 2.51, 10.73], [0.55, 6.84, 10.73], [2.93, 5.98, 11.5], [5.39, 1.58, 11.46], [-2.03, 6.0, 11.54], [0.44, 1.69, 11.47], [-1.11, 1.93, 12.06], [-3.59, 6.22, 12.06], [3.84, 1.93, 12.06], [1.37, 6.22, 12.06], [8.2, 0.44, 12.55], [5.72, 4.74, 12.55], [3.24, 0.44, 12.55], [0.76, 4.74, 12.55], [1.24, 7.27, 13.37], [3.72, 2.98, 13.37], [-3.72, 7.27, 13.37], [-1.24, 2.98, 13.37], [2.24, 8.59, 13.92], [4.72, 4.29, 13.92], [-2.72, 8.59, 13.92], [-0.24, 4.29, 13.92], [6.2, 1.32, 14.48], [3.72, 5.61, 14.48], [1.24, 1.32, 14.48], [-1.24, 5.61, 14.48], [3.24, 8.15, 15.3], [5.72, 3.85, 15.3], [-1.72, 8.15, 15.3], [0.76, 3.85, 15.3], [3.84, 6.66, 15.79], [6.32, 2.37, 15.79], [-1.11, 6.66, 15.79], [1.37, 2.37, 15.79], [7.92, 2.58, 16.28], [5.44, 6.88, 16.28], [2.96, 2.58, 16.28], [0.48, 6.88, 16.28], [3.0, 6.02, 17.1], [5.48, 1.73, 17.1], [-1.96, 6.02, 17.1], [0.52, 1.73, 17.1], [-1.12, 1.94, 17.66], [-3.6, 6.23, 17.66], [3.84, 1.94, 17.66], [1.36, 6.23, 17.66], [8.16, 0.41, 18.21], [5.68, 4.71, 18.21], [3.2, 0.41, 18.21], [0.72, 4.71, 18.21], [1.24, 7.32, 19.03], [3.72, 3.02, 19.03], [-3.72, 7.32, 19.03], [-1.24, 3.02, 19.03], [2.3, 8.52, 19.55], [4.75, 4.24, 19.54], [2.2, 0.03, 19.52], [-0.26, 4.3, 19.5], [6.19, 1.12, 20.03], [3.72, 5.44, 20.08], [1.29, 1.3, 20.16], [-1.19, 5.61, 19.99], [3.35, 8.04, 20.76], [5.8, 3.76, 20.75], [-1.76, 8.22, 20.8], [0.66, 3.92, 20.85], [3.83, 6.51, 21.46], [6.34, 2.23, 21.37], [-0.86, 6.81, 21.21], [1.46, 2.51, 21.47], [8.06, 2.08, 21.73], [5.52, 6.26, 21.93], [3.05, 3.0, 22.0], [0.73, 7.15, 21.8], [2.94, 6.17, 22.92], [5.39, 1.86, 22.78], [-1.75, 6.31, 22.7], [0.53, 2.14, 23.04], [-1.24, 2.12, 23.29], [-3.39, 6.71, 23.16], [4.02, 2.67, 23.36], [1.34, 6.54, 23.27], [8.43, 0.78, 24.22], [-3.16, 5.72, 24.51], [3.08, 1.54, 24.22], [0.45, 5.13, 23.59], [1.09, 7.71, 24.44], [4.43, 3.99, 24.28], [-3.64, 8.33, 23.34], [-1.82, 3.57, 23.86], [1.36, 1.14, 24.44], [-1.25, 5.19, 24.23], [-2.15, 4.76, 38.09], [-1.77, 6.3, 35.76], [7.39, 3.22, 33.47], [-2.18, 4.79, 31.19], [-1.81, 6.38, 28.94], [-0.7, 5.39, 26.58], [5.86, 2.77, 38.09], [6.24, 4.32, 35.76], [5.48, 1.23, 33.47], [5.86, 2.81, 31.18], [6.19, 4.39, 28.87], [7.35, 3.39, 26.64], [5.1, 5.42, 38.09], [5.48, 6.96, 35.76], [4.72, 3.88, 33.47], [5.08, 5.44, 31.17], [5.45, 7.06, 28.88], [-3.4, 6.07, 26.62], [3.95, 0.79, 38.09], [4.33, 2.34, 35.76], [-1.39, 7.84, 33.47], [3.95, 0.83, 31.22], [4.3, 2.42, 28.94], [5.42, 1.44, 26.65], [3.19, 3.44, 38.09], [3.57, 4.98, 35.76], [2.81, 1.89, 33.47], [3.18, 3.48, 31.19], [3.55, 5.07, 28.84], [4.6, 4.07, 26.47], [2.43, 6.08, 38.09], [2.81, 7.62, 35.76], [2.05, 4.54, 33.47], [2.43, 6.11, 31.17], [2.77, 7.72, 28.83], [3.87, 6.73, 26.56], [-2.91, 7.4, 38.09], [2.43, 0.35, 35.76], [6.62, 5.86, 33.47], [-2.95, 7.44, 31.2], [2.39, 0.44, 28.96], [-1.45, 8.03, 26.67], [1.28, 1.45, 38.09], [1.66, 3.0, 35.76], [-4.06, 8.5, 33.47], [1.26, 1.5, 31.19], [1.63, 3.1, 28.9], [2.75, 2.12, 26.65], [0.52, 4.1, 38.09], [0.9, 5.64, 35.76], [0.14, 2.56, 33.47], [0.5, 4.14, 31.16], [0.88, 5.75, 28.88], [1.95, 4.75, 26.56], [-0.24, 6.74, 38.09], [0.14, 8.28, 35.76], [-0.62, 5.2, 33.47], [-0.25, 6.77, 31.18], [0.11, 8.37, 28.91], [1.22, 7.39, 26.5], [4.33, 8.06, 38.09], [-0.24, 1.02, 35.76], [3.95, 6.52, 33.47], [4.31, 8.09, 31.16], [-0.28, 1.13, 28.89], [0.85, 0.11, 26.58], [8.53, 2.11, 38.09], [-1.0, 3.66, 35.76], [8.15, 0.57, 33.47], [8.51, 2.15, 31.2], [-1.02, 3.75, 28.9], [0.12, 2.75, 26.46], [6.62, 0.13, 38.09], [7.0, 1.68, 35.76], [1.28, 7.18, 33.47], [6.62, 0.15, 31.16], [7.0, 1.76, 28.88], [8.12, 0.8, 26.47]], "largest_force_eV_per_A": 0.048}, "notes_on_the_results": {"warnings": ["AlAsO₄'s bare levels, and so the dipole, are those of its partly filled plane, and may be far from a real surface's. So may the line-up, where the crystals hardly bond.", "The joined cell has rearranged, moving an atom of O in AlAsO₄ by 1.6 Å, and another search could end elsewhere.", "Alone, the slab of AlAsO₄ has rearranged, moving an atom of O by 2.0 Å. Its bare levels are that slab's, and the work is measured against it."]}, "run_times": ["structure search with the learned potential PET-MAD and D3 (198 atoms): 785 s on 16 vCPUs (AMD EPYC).", "r²SCAN+rVV10 potentials and edges of a bulk crystal in our DFT code (18 atoms): 13 s on 16 vCPUs (Intel Xeon).", "HSE06 band edges of a bulk crystal in our DFT code (18 atoms): 14 s on 16 vCPUs (AMD EPYC).", "r²SCAN+rVV10 relaxation of a slab in our DFT code, 3 runs (78 to 198 atoms): 87 to 1,174 s each on 16 vCPUs (AMD EPYC).", "r²SCAN+rVV10 single point of a slab in our DFT code, 3 runs (78 to 198 atoms): 157 to 447 s each on 16 vCPUs (AMD EPYC, Intel Xeon)."]}